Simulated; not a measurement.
{"property": "nucleation of a metal on a surface: a small cluster, flat against heaped", "metal": "Ti", "atoms": 4, "substrate": "monolayer MoS₂", "series": ["Ti clusters on monolayer MoS₂, by the number of atoms", "Clusters of 4 atoms on monolayer MoS₂, by the metal", "Clusters of 4 Ti atoms, by the substrate"], "slab": "It's one free-standing layer. Its cell has 48 atoms.", "method": "Plane-wave PAW DFT, with a dipole correction, a 2×2 k-mesh and 0.03 eV of Gaussian smearing, from which the energies are extrapolated to none. r²SCAN+rVV10 (cutoff 450 eV) chose the structures. PBEsol (420 eV) and rev-vdW-DF2 (420 eV) relaxed those again wherever they give a value, with no wider search. Each of these has its own lattice constant. HSE06+D3(BJ) (420 eV) gives single points on r²SCAN+rVV10's structures. In the DFT code each final energy had a search for lower electronic states with collinear spins, which doesn't try every magnetic order. There is no spin–orbit, zero-point or thermal term, and no vibrations were calculated. The free atom is in each method's lowest state, which needn't be the real atom's.", "search": "The learned potentials PET-MAD-S v1.6.0 and PET-OMat-S v1.0.0 (with D3) and a third one relaxed 450 random, grown and altered starts, and any that split or came within 4.3 Å of its periodic image was dropped. r²SCAN+rVV10 at 450 eV on a 1×1 k-mesh shifted off Γ began to relax 20 of their low structures, and went on with 5, of which 3 had the full settings. A potential also chose some of the relaxations' steps, but every structure here ends on DFT's own forces (at most 0.06 eV/Å, or 0.08 in the other relaxed methods). In PBEsol and rev-vdW-DF2 the lone adatom is a lower one, at another site or spin than the one that is printed, from a separate search for its diffusion in the same cell. The clusters had no such search, so that is left out of the agreement on the binding's sign.", "definitions": "A cluster is heaped if an atom sits on top of others, or stands over 1.2 Å above one and clearly further from the slab, so an upright one counts. Any other is called flat, and can be tilted, puckered or even three-dimensional. Either may be a saddle. One under which a bond of the slab has parted counts apart, as reacted. Reactions, alloying and defects weren't searched for. But for their difference, the energies are of the lower of flat and heaped, and a positive binding is a gain.", "known_errors": "This method missed our own marks against measurements. In r²SCAN+rVV10, dimers' binding on metals had a median error of 47% (0.09 eV; always guessing the measured median gives 34%), too strong in 6 of 14, with the right sign in 10 of 11 changes over 0.1 eV. Lone atoms' binding, nearly all on metals, had a median error of 26% (0.53 eV; always guessing the measured median gives 15%), too strong in 21 of 26, with the right sign in 48 of 62 changes over 0.1 eV. Whether the flat cluster of six is the lower gave the observed wetting in 50 of 59 pairs, and wrongly said 'wets' in 9 and 'does not wet' in 0, while guessing that metals alone are wetted gets 50. No nitride, silica or passivated face was among these. A search of twice the effort from another seed, on 25 random pairs of this sort, ended over 0.1 eV lower for 8 of 129 structures and as much higher for 1 (by at most 1.2 eV, or 11% of that one's binding against free atoms). It found 6 forms that the first hadn't, and missed 3. With a denser mesh (and a metal one layer thicker) or a wider sheet, the binding per atom of 12 clusters of four against free atoms moved by at most 0.09 eV (2%). Heaped less flat moved by at most 0.11 eV (10% of its mean size), but for one case whose new search missed the lowest heap, by 2.0 eV.", "doubts": ["Some of these results are doubtful; see the notes after them."], "energies_eV": {"heaped less flat, for the whole cluster (positive if flat is lower)": {"r²SCAN+rVV10": 0.29, "PBEsol": 0.45, "rev-vdW-DF2": 0.19, "HSE06+D3(BJ)": 0.48}, "binding per atom, against lone adatoms": {"r²SCAN+rVV10": 1.04, "PBEsol": 1.23, "rev-vdW-DF2": 1.12, "HSE06+D3(BJ)": 0.9}, "binding of the last atom, against a lone adatom": {"r²SCAN+rVV10": 0.83, "PBEsol": 0.77, "rev-vdW-DF2": 0.68}, "energy per atom over the bulk metal": {"r²SCAN+rVV10": 1.42, "PBEsol": 1.43, "rev-vdW-DF2": 1.43}, "binding per atom, against free atoms": {"r²SCAN+rVV10": 3.46, "PBEsol": 4.4, "rev-vdW-DF2": 3.95, "HSE06+D3(BJ)": 3.31}, "binding against two clusters, of 2 and 2 atoms": {"r²SCAN+rVV10": 2.31, "PBEsol": 2.56, "rev-vdW-DF2": 2.36, "HSE06+D3(BJ)": 1.85}}, "agreement_on_the_sign": {"heaped less flat, for the whole cluster (positive if flat is lower)": "all 4 methods agree", "binding per atom, against lone adatoms": "all 2 methods agree"}, "reacted_over_the_lowest_intact_in_r²SCAN+rVV10_eV": -4.01, "structures_in_r²SCAN+rVV10": {"surface_cell_ang": [[12.69, 0.0], [6.34, 10.99]], "flat": {"shape": "planar", "raised_atoms": 0, "distances_between_neighbours_ang": [2.73, 2.75, 2.76, 3.09, 3.1], "each_atom's_nearest_in_the_slab_ang": ["S 2.30, S 2.40, S 2.40", "S 2.25, S 2.29, S 2.51", "S 2.25, S 2.29, S 2.52", "S 2.27, S 2.27, S 2.54"], "heights_over_the_clean_slab's_highest_atom_but_H_ang": [1.52, 1.5, 1.5, 1.52], "largest_move_of_a_slab_atom_but_H_ang": 0.27, "bader_charge_e": 3.71, "atoms'_Hirshfeld_moments_muB": [2.0, 0.0, 0.0, 0.9], "moment_of_the_cell_muB": 4.0, "highest_filled_and_lowest_empty_level_on_the_mesh_from_the_vacuum_eV": [-3.72, -3.33], "binding_within_the_cluster_lifted_off_and_frozen_eV": 5.13, "binding_of_that_frozen_cluster_to_the_slab_eV": 8.71, "distance_to_its_periodic_image_ang": 8.6, "atoms_from_its_middle_ang": ["Ti 2.32 -1.34 0.01", "Ti 0.60 1.23 -0.01", "Ti -0.76 -1.13 -0.01", "Ti -2.16 1.25 0.01"], "nearest_slab_atoms_ang": ["S 0.81 -0.47 -1.48", "S -0.79 2.49 -1.32", "S -2.55 -0.56 -1.32", "S 2.38 -3.23 -1.48", "S 3.98 -0.45 -1.48", "S 2.33 2.28 -1.50", "S -0.81 -3.16 -1.50", "S -3.95 2.28 -1.48", "Mo -2.34 1.35 -3.06", "Mo 0.74 1.38 -3.11", "Mo -0.82 -1.33 -3.11", "Mo 2.41 -1.39 -3.11"]}, "heaped": {"shape": "three-dimensional", "raised_atoms": 1, "distances_between_neighbours_ang": [2.64, 2.65, 2.7, 2.82, 2.83, 2.86], "each_atom's_nearest_in_the_slab_ang": ["S 2.28, S 2.28, S 2.50", "S 2.28, S 2.28, S 2.50", "S 2.28, S 2.28, S 2.51", "S 3.91"], "heights_over_the_clean_slab's_highest_atom_but_H_ang": [1.52, 1.52, 1.52, 3.62], "largest_move_of_a_slab_atom_but_H_ang": 0.29, "bader_charge_e": 2.85, "atoms'_Hirshfeld_moments_muB": [0.6, 0.6, 0.3, 2.1], "moment_of_the_cell_muB": 4.0, "highest_filled_and_lowest_empty_level_on_the_mesh_from_the_vacuum_eV": [-3.62, -3.24], "binding_within_the_cluster_lifted_off_and_frozen_eV": 6.34, "binding_of_that_frozen_cluster_to_the_slab_eV": 7.21, "distance_to_its_periodic_image_ang": 9.8, "atoms_from_its_middle_ang": ["Ti 1.43 0.79 -0.53", "Ti -1.43 0.79 -0.53", "Ti 0.00 -1.64 -0.52", "Ti 0.00 0.06 1.57"], "nearest_slab_atoms_ang": ["S 0.00 2.00 -1.82", "S -1.74 -1.03 -1.86", "S 1.74 -1.03 -1.87", "S -3.16 1.80 -2.03", "S 3.16 1.80 -2.03", "S 0.00 -3.65 -2.03", "Mo -1.55 0.86 -3.60", "Mo 1.55 0.86 -3.60", "Mo 0.00 -1.79 -3.61"]}, "reacted": {"shape": "three-dimensional", "distances_between_neighbours_ang": [2.44, 2.6, 3.09, 3.33, 3.38], "each_atom's_nearest_in_the_slab_ang": ["S 2.38, S 2.44, S 2.55, S 2.66, Mo 2.67", "S 2.24, S 2.41, S 2.43, S 2.57", "S 2.42, S 2.55, S 2.57, Mo 2.59, Mo 2.69", "S 2.37, S 2.37, S 2.41"], "heights_over_the_clean_slab's_highest_atom_but_H_ang": [0.68, 1.26, 0.32, 1.4], "slab_bonds_parted": {"Mo–S": 6}, "largest_move_of_a_slab_atom_but_H_ang": 2.61, "bader_charge_e": 5.01, "atoms'_Hirshfeld_moments_muB": [-0.2, -0.7, 0.5, 1.6], "moment_of_the_cell_muB": 2.0, "highest_filled_and_lowest_empty_level_on_the_mesh_from_the_vacuum_eV": [-4.48, -3.99], "distance_to_its_periodic_image_ang": 8.4, "atoms_from_its_middle_ang": ["Ti -1.36 0.84 -0.24", "Ti 0.59 2.19 0.35", "Ti 1.42 -0.95 -0.59", "Ti -0.66 -2.08 0.48"], "nearest_slab_atoms_ang": ["S -1.35 2.59 1.39", "S 0.33 -0.13 1.40", "S -2.33 -1.27 -0.98", "S 0.79 4.22 -0.94", "S -0.71 -4.00 -0.98", "S 2.46 1.35 -0.95", "S 3.93 -1.28 -1.04", "Mo 0.80 0.58 -2.59", "S -3.82 1.48 -1.04", "Mo -2.36 0.52 -2.69", "Mo 2.46 -2.18 -2.74", "Mo -0.67 -2.14 -2.53", "S 2.39 -3.92 -1.06", "Mo -0.77 3.28 -2.51"]}}, "states_in_HSE06+D3(BJ)": {"flat": {"moment_of_the_cell_muB": 4.0, "highest_filled_and_lowest_empty_level_on_the_mesh_from_the_vacuum_eV": [-3.72, -3.12]}, "heaped": {"moment_of_the_cell_muB": 4.0, "highest_filled_and_lowest_empty_level_on_the_mesh_from_the_vacuum_eV": [-3.73, -2.83]}, "clean slab": {"band_edges_from_the_vacuum_on_a_3x3_mesh_through_Gamma_eV": [-6.38, -4.23]}, "D3's_part_of_heaped_less_flat_which_can_jump_with_coordination_eV": 0.35}, "lone_adatom": {"binding_against_the_free_atom_eV": {"r²SCAN+rVV10": 2.42, "PBEsol": 3.16, "rev-vdW-DF2": 2.83, "HSE06+D3(BJ)": 2.41}, "in_r²SCAN+rVV10": {"each_atom's_nearest_in_the_slab_ang": ["S 2.33, S 2.33, S 2.34"], "heights_over_the_clean_slab's_highest_atom_but_H_ang": [1.42], "largest_move_of_a_slab_atom_but_H_ang": 0.12, "bader_charge_e": 1.23, "atoms'_Hirshfeld_moments_muB": [2.0], "moment_of_the_cell_muB": 4.0, "highest_filled_and_lowest_empty_level_on_the_mesh_from_the_vacuum_eV": [-3.83, -3.54]}}, "free_atom's_unpaired_electrons": {"r²SCAN+rVV10": 4.0, "PBEsol": 4.0, "rev-vdW-DF2": 3.5, "HSE06+D3(BJ)": 2.0}, "bulk_metal_cohesive_energy_eV": {"r²SCAN+rVV10": 4.87, "PBEsol": 5.82, "rev-vdW-DF2": 5.38}, "clean_slab_in_r²SCAN+rVV10": {"band_edges_from_the_vacuum_on_a_3x3_mesh_through_Gamma_eV": [-6.16, -4.39]}, "other_runs": "Those of the lone adatom, the clean slab and the other references are in this pair's record of two atoms, and each smaller cluster's in its own.", "notes_on_the_results": {"doubts": ["The lone adatom is only metastable. A separate search found one that stretches or opens a bond of the surface, and is more strongly bound by 0.70 eV in PBEsol (18% of its binding), 0.73 eV in rev-vdW-DF2 (20% of its binding) and 0.65 eV in r²SCAN+rVV10 (21% of its binding).", "With 2, 3 and 4 Ti a reacted structure lies lower in r²SCAN+rVV10, so the intact ones that the energies use are only metastable."]}, "run_times": ["relaxations with a learned potential, and not DFT, 5 runs (52 atoms): 1 to 17 s each on one shared H100.", "search for a cluster's structures on the learned potential PET-MAD-S v1.6.0 (52 atoms): 135 s on 8 vCPUs (Intel Xeon).", "search for a cluster's structures on the learned potential PET-OMat-S v1.0.0 (52 atoms): 158 s on 8 vCPUs (Intel Xeon).", "r²SCAN+rVV10 points of a first look at a cluster, in the DFT code, 11 runs (52 atoms): 84 to 331 s each on 8 vCPUs (AMD EPYC, Intel Xeon).", "r²SCAN+rVV10 points of a first look at a cluster (first steps chosen on PET-MAD-S v1.6.0, corrected to them), in the DFT code, 4 runs (52 atoms): 124 to 181 s each on 8 vCPUs (AMD EPYC, Intel Xeon).", "r²SCAN+rVV10 points of a first look at a cluster (first steps chosen on PET-OMat-S v1.0.0, corrected to them), in the DFT code, 5 runs (52 atoms): 138 to 325 s each on 8 vCPUs (AMD EPYC, Intel Xeon).", "r²SCAN+rVV10 points that relax a cluster, in the DFT code, 3 runs (52 atoms): 138 to 631 s each on 8 vCPUs (AMD EPYC).", "r²SCAN+rVV10 points that relax a cluster (first steps chosen on PET-OMat-S v1.0.0, corrected to them), in the DFT code (52 atoms): 550 s on 8 vCPUs (AMD EPYC).", "r²SCAN+rVV10 points that relax a cluster (first steps chosen on PET-MAD-S v1.6.0, corrected to them), in the DFT code (52 atoms): 243 s on 8 vCPUs (Intel Xeon).", "r²SCAN+rVV10 points that relax a cluster, with the search for lower states, in the DFT code, 2 runs (52 atoms): 290 to 579 s each on 16 vCPUs (AMD EPYC, Intel Xeon).", "r²SCAN+rVV10 points that relax a cluster, with the search for lower states (first steps chosen on PET-MAD-S v1.6.0, corrected to them), in the DFT code (52 atoms): 1,244 s on 16 vCPUs (AMD EPYC 9755).", "PBEsol points that relax a cluster, with the search for lower states, in the DFT code (52 atoms): 187 s on 16 vCPUs (Intel Xeon).", "rev-vdW-DF2 points that relax a cluster, with the search for lower states, in the DFT code (52 atoms): 161 s on 16 vCPUs (AMD EPYC).", "HSE06+D3(BJ) single point of a cluster on its slab, with the search for lower states, in the DFT code, 2 runs (52 atoms): 2,516 to 8,259 s each on 32 vCPUs (Intel Xeon).", "r²SCAN+rVV10 single points of a cluster lifted off its slab, with the search for lower states, in the DFT code, 2 runs (4 atoms): 917 to 1,015 s each on 8 vCPUs (Intel Xeon).", "PBEsol points that relax a cluster, with the search for lower states (first steps chosen on PET-MAD-S v1.6.0, corrected to them), in the DFT code (52 atoms): 371 s on 16 vCPUs (Intel Xeon).", "rev-vdW-DF2 points that relax a cluster, with the search for lower states (first steps chosen on PET-MAD-S v1.6.0, corrected to them), in the DFT code (52 atoms): 281 s on 16 vCPUs (Intel Xeon)."]}